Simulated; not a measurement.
{"reaction": "Ir(acac)(CO)2 + F → Ir(CH3C(O)CHC(CH2)O)(CO)2 + HF", "what": "Abstraction in the gas: F takes H from C.", "abbreviations": {"acac": "acetylacetonate, C5H7O2"}, "about": "One reaction of two uncharged molecules in the gas. The first is a precursor for atomic layer or chemical vapour deposition, a fragment of one or the product of its earlier exchanges, and the other a co-reactant, etchant, by-product or radical that it may meet. Such reactions run where doses overlap, and are only analogues of those on a surface. The reaction was listed by rule, so the same pair may react faster in another way, and its molecules may never have been made. Each is taken as a monomer, though some, such as BH3 and many of Al's, dimerise. Formulas show which atoms are joined, and no multiple bonds.", "method": {"program": "PySCF 2.15.1, in Gaussian basis sets with density fitting. Elements beyond Kr have scalar-relativistic core potentials, and lighter ones no relativity.", "search": "The learned potential OrbMol-v2 searched each molecule's shapes, conformers and spins. It sought the path from random guesses with the bonds half made, and by drawing the free molecules together, and followed each saddle down on both sides. Isomers of one complex are taken to interconvert freely.", "structures": "The lowest few forms of each molecule and the lowest path's saddles were relaxed in ωB97X-D3(BJ), in def2-TZVP with def2-SVP on C and H. So were that path's intermediates, and the reactants' complex and the deepest one where the potential binds them by over 34 kJ/mol, in one whole spin. That functional also gave the harmonic vibrations (by finite differences), the dipoles, the Mayer bond orders and the Hirshfeld charges, whose free atoms are spherical, spin-restricted Hartree–Fock ones.", "energies": "Single points on those structures in def2-TZVPD, with no counterpoise correction. ωB97M-V is the main method, and each molecule has the spin that is lowest in it. Open shells are unrestricted, and so is a singlet saddle, pair's complex or molecule with a partly filled d shell, where ωB97X-D3(BJ) finds that lower. Those states were tested for stability only in that functional, from which the others start. The d⁰ molecules of Cr, Ru and Os were tested too, unless a doubt says otherwise, but are taken as open shells only where all four functionals prefer that by 8 kJ/mol or more, since exact exchange favours it. Other singlet molecules are restricted and untested. r²SCAN has no exact exchange, and usually puts barriers too low. Spin–orbit coupling is left out, but for the levels of free O, OH and halogen atoms, which are from separate first-order PBE0 runs in our DFT code.", "thermal_terms": "Ideal gases at 1 bar, of rigid rotors with unscaled harmonic vibrations, each in one conformer. The entropy of modes under about 100 cm⁻¹ is damped by Grimme's formula. All the methods share these terms.", "rates": "Transition-state theory from the free reactants over each saddle, with Eckart's tunnelling. That is in series with their meeting, as hard spheres 5 Å across, and with the products' parting, by detailed balance with such a meeting (or for a single product, with its falling apart at kT/h). They're forward rates, in the limit of high pressure, with any complex in a steady state. An error of 10 kJ/mol changes one eightfold at 300 °C. The shared entropies' error can be tenfold too, and isn't in the spread."}, "known_errors": ["Against measurements on small molecules, ωB97M-V missed three of our five marks. Its reaction enthalpies are off by 7 kJ/mol on average (8%) in 27 cases with no transition metal, which passed, and by 20 (24%) in 14 with one, which missed. Its 16 rates of abstraction are off threefold on average, which passed. Its 12 other rates are off twentyfold, and their changes between like cases by 106%, which missed. The worst are its only two of transition metals: Ti(NMe2)4 with NH3 is ten million times too slow, for no known reason, and Fe(CO)4 with H2, which changes spin, 20,000 times too fast. Its 20 activation energies are off by 7 kJ/mol (42%), which missed. In that order CCSD(T), which lacks that Ti case, is off by 6%, 16%, elevenfold, eightfold and 21%. Four more cases have no calculated rate. Nearly all the rates are of silanes and germanes, and none is of Mo, W, Ru, Rh or Ir, nor of an exchange between centres, a silylation, an addition to an oxo or a transfer of O.", "In 47 random cases with a rate, most of them small, a separate search from other random starts gave one over ten times higher in 1 (2%), by 300,000 times, and over ten times lower in 2.", "DFT refines only the potential's lowest saddle for a stage, unless that fails. "], "molecules": {"Ir(acac)(CO)2": {"spin": "singlet", "reacting_bonds": ["C–H 1.10 Å, order 0.95"], "charges_e": ["Ir +0.09", "C -0.11"], "dipole_D": 4.24, "symmetry_number": 2}, "F": {"spin": "doublet", "dipole_D": 0.0, "symmetry_number": 1}, "Ir(CH3C(O)CHC(CH2)O)(CO)2": {"spin": "doublet", "charges_e": ["Ir +0.09"], "dipole_D": 4.62, "symmetry_number": 1}, "HF": {"spin": "singlet", "reacting_bonds": ["F–H 0.93 Å, order 0.97"], "charges_e": ["F -0.22"], "dipole_D": 1.9, "symmetry_number": 1}}, "reaction_enthalpy_at_298_K_kJ_mol": {"ωB97M-V": -165.6, "PW6B95-D3(BJ)": -171.9, "PBE0-D3(BJ)": -170.2, "r²SCAN-D4": -184.8, "range": "19.2 kJ/mol, 11% of their mean size", "signs": "agree"}, "of_which_zero_point_kJ_mol": -10.3, "reaction_entropy_at_298_K_J_mol_K": 17.4, "ωB97M-V_reaction_free_energy_at_1_bar_kJ_mol": {"100 °C": -172.3, "200 °C": -174.5, "300 °C": -176.9, "400 °C": -179.3}, "paths": [{"whole_spin": "doublet", "tries": 88, "path": "The lowest found. A lower one may exist.", "stages": [{"no_barrier": "On the potential the free reactants can fall together into the products' complex with no barrier. ωB97X-D3(BJ) single points at 19 places on that approach, from +4 to -158 kJ/mol over those molecules in their lowest spins, show none over 4 kJ/mol, though one between two of them wouldn't show, and that functional and basis tend to bind more than ωB97M-V does."}], "lowest_complexes_found": [{"what": "the reactants' complex", "enthalpy_over_the_free_reactants_at_298_K_kJ_mol": {"ωB97M-V": -209.8, "PW6B95-D3(BJ)": -200.6, "PBE0-D3(BJ)": -198.3, "r²SCAN-D4": -225.0, "range": "26.7 kJ/mol, 13% of their mean size", "signs": "agree"}, "entropy_at_298_K_J_mol_K": -118.5, "parting": ["C–H 1.10 Å, order 0.95"], "forming": ["F–H 4.24 Å, order 0.00"], "other_bonds_between_the_two": ["Ir–F 2.06 Å, order 0.62"], "charge_on_the_first_reactants_atoms_e": 0.37, "spin_on_them": 0.8}]}], "rates": {"no_saddle": "The methods enter only by the reaction's free energy, so their agreement says nothing of the rate's error.", "°C": [100, 200, 300, 400], "log10_rate_constant_cm3_per_molecule_and_s": {"hard spheres": [-9.3, -9.2, -9.2, -9.2]}, "ωB97M-V_log10_chance_per_collision": [0.0, 0.0, 0.0, 0.0], "ωB97M-V_limited_at_300_°C_by": "the reactants' meeting, so this is only a ceiling, and the need to line up can make the real rate far lower"}, "run_times": ["search over shapes, conformers and spins, with the learned potential OrbMol-v2, 3 runs (2 to 19 atoms): 12 to 111 s each on 4 vCPUs (AMD EPYC).", "ωB97X-D3(BJ) relaxations and vibrations, and single points in four functionals, in PySCF (19 atoms): 1,615 s on 16 vCPUs (AMD EPYC).", "ωB97X-D3(BJ) relaxations and vibrations, and single points in four functionals, in PySCF, 2 runs (1 to 2 atoms): 7 to 10 s each on 4 vCPUs (AMD EPYC, Intel Xeon).", "ωB97X-D3(BJ) relaxations and vibrations, and single points in four functionals, in PySCF (18 atoms): 3,833 s on 8 vCPUs (AMD EPYC).", "search for a reaction's path, with the learned potential OrbMol-v2 (20 atoms): 494 s on 16 vCPUs (AMD EPYC).", "ωB97X-D3(BJ) single points along a path, in PySCF (20 atoms): 2,100 s on 16 vCPUs (AMD EPYC).", "ωB97X-D3(BJ) relaxation of a complex, its vibrations, and single points in four functionals, in PySCF (20 atoms): 3,744 s on 16 vCPUs (Intel Xeon)."]}